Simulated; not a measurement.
{"formula": "Pd13Al5", "space_group": "C2/m", "property": "orbital make-up of the electronic states", "method": {"name": "r²SCAN, with Löwdin's projections of the states", "program": "our DFT code", "known_error": "In our tests on 61 crystals, our DFT code and VASP agreed within 0.05 eV on a centre and 1 point on a share nine times in ten, but another choice of orbitals often changes a share by 10 to 60% of itself, and typically moves a centre by 0.1 eV, or by 0.3 for an early metal's d and 0.7 for a metal's p."}, "notes": ["Our DFT code projects the states on free atoms' orbitals, made orthogonal by Löwdin's method, and our own script averages over energy, so counts and shares are approximate.", "A shell's centre is the mean energy of the middle 80% of its filled states, over all its element's atoms, and its marks are the means around their 10% and 90% points. Its count includes its share of the bonds, so a formally empty shell has one too.", "Energies are from the Fermi level, and states are counted down to −12 eV, or −17 for Al 3p. A shell may have gaps between its marks, so its centre is a mean and needn't be a level. Weight in a distant band can pull a mark far out, and the centre too.", "Densities of states are of both spins, and are converged to about 5%, except beside narrow peaks and in dips. Those at the Fermi level are averaged over about 0.1 eV, so beside a steep edge they take in its tail.", "The rest of the states lies in shells that aren't named, such as most elements' outer s, or in no orbital, as between the atoms. Most metals' empty p shells aren't projected on, so their neighbours' counts and shares take in part of that weight."], "values": {"filled_shells": {"Pd 4d": {"electrons_per_atom": 9.4, "centre_eV": -3.1, "lower_mark_eV": -5.1, "upper_mark_eV": -1.1}, "Al 3p": {"electrons_per_atom": 1.9, "centre_eV": -4.0, "lower_mark_eV": -6.3, "upper_mark_eV": -1.1}}, "states_at_the_fermi_level_per_eV_per_atom": 0.24, "mean_states_per_eV_per_atom_in_ranges_from_the_fermi_level": {"−1.5 to 0 eV": 0.82, "−0.3 to 0 eV": 0.27, "0 to 0.3 eV": 0.27, "0 to 1.5 eV": 0.3}, "shares_at_the_fermi_level_percent": {"Pd 4d": 53, "Al 3p": 25, "the rest": 23}, "states_at_the_fermi_level_per_eV_per_atom_of_its_element": {"Pd 4d": 0.18, "Al 3p": 0.22}}, "structure": {"cell": {"a": 24.3, "b": 4.03, "c": 5.435, "beta": 102.12}, "sites": [["Pd", "2a", 0, 0, 0], ["Pd", "4i", 0.113, 0, 0.6212], ["Pd", "4i", 0.2131, 0, 0.092], ["Pd", "4i", 0.2242, 0, 0.6089], ["Pd", "4i", 0.3402, 0, 0.6762], ["Pd", "4i", 0.4304, 0, 0.13], ["Pd", "4i", 0.4545, 0, 0.653], ["Al", "2c", 0, 0, 0.5], ["Al", "4i", 0.1062, 0, 0.1372], ["Al", "4i", 0.3242, 0, 0.1863]], "relaxed_in": "r²SCAN", "starting_structure": "a guess, made by putting other elements into another crystal's structure, and relaxing or resizing it with learned potentials"}, "ground_state": {"method": "r²SCAN", "program": "our DFT code", "energy_above_hull_meV_per_atom": 0, "magnetic_order": "none"}, "notes_on_the_results": {"notes": ["Within 1.5 eV of the Fermi level the density of states, per eV and atom and averaged over about 0.1 eV, is highest (1.51) at −1.00 eV. Within 1.5 eV of the Fermi level it is lowest (0.24) at −0.05 eV."]}, "run_times": {"this_property": ["Our DFT code, r²SCAN single point with density of states (18 atoms, 567 k-points, 3,757-point k-mesh for the density of states): 13 min on 16 vCPUs (AMD EPYC)."]}}